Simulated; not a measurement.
{"reaction": "WBr5 + SiH4 → W(SiH3)Br4 + HBr", "what": "Silylation in the gas: the SiH3 of SiH4 takes the place of Br on W, and that leaves with its H.", "about": "One reaction of two uncharged molecules in the gas. The first is a precursor for atomic layer or chemical vapour deposition, a fragment of one or the product of its earlier exchanges, and the other a co-reactant, etchant, by-product or radical that it may meet. Such reactions run where doses overlap, and are only analogues of those on a surface. The reaction was listed by rule, so the same pair may react faster in another way, and its molecules may never have been made. Each is taken as a monomer, though some, such as BH3 and many of Al's, dimerise. Formulas show which atoms are joined, and no multiple bonds.", "method": {"program": "PySCF 2.15.1, in Gaussian basis sets with density fitting. Elements beyond Kr have scalar-relativistic core potentials, and lighter ones no relativity.", "search": "The learned potential OrbMol-v2 searched each molecule's shapes, conformers and spins. It sought the path from random guesses with the bonds half made, and by drawing the free molecules together, and followed each saddle down on both sides. Isomers of one complex are taken to interconvert freely.", "structures": "The lowest few forms of each molecule and the lowest path's saddles were relaxed in ωB97X-D3(BJ), in def2-TZVP with def2-SVP on C and H. So were that path's intermediates, and the reactants' complex and the deepest one where the potential binds them by over 34 kJ/mol, in one whole spin. That functional also gave the harmonic vibrations (by finite differences), the dipoles, the Mayer bond orders and the Hirshfeld charges, whose free atoms are spherical, spin-restricted Hartree–Fock ones.", "energies": "Single points on those structures in def2-TZVPD, with no counterpoise correction. ωB97M-V is the main method, and each molecule has the spin that is lowest in it. Open shells are unrestricted, and so is a singlet saddle, pair's complex or molecule with a partly filled d shell, where ωB97X-D3(BJ) finds that lower. Those states were tested for stability only in that functional, from which the others start. The d⁰ molecules of Cr, Ru and Os were tested too, unless a doubt says otherwise, but are taken as open shells only where all four functionals prefer that by 8 kJ/mol or more, since exact exchange favours it. Other singlet molecules are restricted and untested. r²SCAN has no exact exchange, and usually puts barriers too low. Spin–orbit coupling is left out, but for the levels of free O, OH and halogen atoms, which are from separate first-order PBE0 runs in our DFT code.", "thermal_terms": "Ideal gases at 1 bar, of rigid rotors with unscaled harmonic vibrations, each in one conformer. The entropy of modes under about 100 cm⁻¹ is damped by Grimme's formula. All the methods share these terms.", "rates": "Transition-state theory from the free reactants over each saddle, with Eckart's tunnelling. That is in series with their meeting, as hard spheres 5 Å across, and with the products' parting, by detailed balance with such a meeting (or for a single product, with its falling apart at kT/h). They're forward rates, in the limit of high pressure, with any complex in a steady state. An error of 10 kJ/mol changes one eightfold at 300 °C. The shared entropies' error can be tenfold too, and isn't in the spread."}, "known_errors": ["Against measurements on small molecules, ωB97M-V missed three of our five marks. Its reaction enthalpies are off by 7 kJ/mol on average (8%) in 27 cases with no transition metal, which passed, and by 20 (24%) in 14 with one, which missed. Its 16 rates of abstraction are off threefold on average, which passed. Its 12 other rates are off twentyfold, and their changes between like cases by 106%, which missed. The worst are its only two of transition metals: Ti(NMe2)4 with NH3 is ten million times too slow, for no known reason, and Fe(CO)4 with H2, which changes spin, 20,000 times too fast. Its 20 activation energies are off by 7 kJ/mol (42%), which missed. In that order CCSD(T), which lacks that Ti case, is off by 6%, 16%, elevenfold, eightfold and 21%. Four more cases have no calculated rate. Nearly all the rates are of silanes and germanes, and none is of Mo, W, Ru, Rh or Ir, nor of an exchange between centres, a silylation, an addition to an oxo or a transfer of O.", "In 47 random cases with a rate, most of them small, a separate search from other random starts gave one over ten times higher in 1 (2%), by 300,000 times, and over ten times lower in 2.", "DFT refines only the potential's lowest saddle for a stage, unless that fails. "], "molecules": {"WBr5": {"spin": "doublet", "reacting_bonds": ["W–Br 2.39 Å, order 1.20"], "charges_e": ["W +0.39"], "dipole_D": 1.19, "symmetry_number": 2}, "SiH4": {"spin": "singlet", "reacting_bonds": ["H–Si 1.48 Å, order 0.96"], "dipole_D": 0.0, "symmetry_number": 12}, "W(SiH3)Br4": {"spin": "doublet", "reacting_bonds": ["W–Si 2.55 Å, order 0.93"], "charges_e": ["W +0.31"], "dipole_D": 1.31, "symmetry_number": 1}, "HBr": {"spin": "singlet", "reacting_bonds": ["H–Br 1.42 Å, order 0.99"], "dipole_D": 0.95, "symmetry_number": 1}}, "reaction_enthalpy_at_298_K_kJ_mol": {"ωB97M-V": 60.2, "PW6B95-D3(BJ)": 69.2, "PBE0-D3(BJ)": 62.6, "r²SCAN-D4": 76.9, "range": "16.7 kJ/mol, 25% of their mean size", "signs": "agree"}, "of_which_zero_point_kJ_mol": -1.7, "reaction_entropy_at_298_K_J_mol_K": 13.0, "ωB97M-V_reaction_free_energy_at_1_bar_kJ_mol": {"100 °C": 55.6, "200 °C": 54.5, "300 °C": 53.4, "400 °C": 52.2}, "paths": [{"whole_spin": "doublet", "tries": 216, "path": "The lowest found. A lower one may exist.", "stages": [{"saddle_between": "the reactants' complex and the products' complex, by descents in DFT", "imaginary_mode_cm-1": "364i", "enthalpy_over_the_free_reactants_at_298_K_kJ_mol": {"ωB97M-V": 93.2, "PW6B95-D3(BJ)": 89.1, "PBE0-D3(BJ)": 81.3, "r²SCAN-D4": 95.9, "range": "14.6 kJ/mol, 16% of their mean size", "signs": "agree"}, "of_which_zero_point_kJ_mol": -2.1, "entropy_at_298_K_J_mol_K": -130.7, "parting": ["W–Br 3.03 Å, order 0.34", "H–Si 2.07 Å, order 0.08"], "forming": ["W–Si 2.62 Å, order 0.86", "H–Br 1.46 Å, order 0.78"], "charge_on_the_first_reactants_atoms_e": -0.02, "spin_on_them": 1.03, "structure_Å": "W 0.00 0.00 0.00; Br -1.76 -0.68 -2.37; Br 1.42 -1.86 -0.64; Br 0.53 1.65 -1.65; Br -1.97 0.93 1.07; Br 1.41 0.61 1.81; Si -1.32 -2.11 0.83; H -1.05 -3.39 0.13; H -2.78 -1.97 1.01; H -1.62 -1.34 -1.07; H -0.62 -2.08 2.14"}], "lowest_complexes_found": [{"what": "the products' complex", "enthalpy_over_the_free_reactants_at_298_K_kJ_mol": {"ωB97M-V": 39.6, "PW6B95-D3(BJ)": 46.1, "PBE0-D3(BJ)": 37.0, "r²SCAN-D4": 61.7, "range": "24.7 kJ/mol, 54% of their mean size", "signs": "agree"}, "entropy_at_298_K_J_mol_K": -129.2, "parting": ["W–Br 3.91 Å, order 0.06", "H–Si 3.03 Å, order 0.00"], "forming": ["W–Si 2.39 Å, order 1.05", "H–Br 1.43 Å, order 0.93"], "other_bonds_between_the_two": ["W–H 1.93 Å, order 0.38", "Br–Si 2.84 Å, order 0.27"], "charge_on_the_first_reactants_atoms_e": -0.13, "spin_on_them": 1.0}]}], "rates": {"°C": [100, 200, 300, 400], "log10_rate_constant_cm3_per_molecule_and_s": {"ωB97M-V": [-26.3, -23.5, -21.6, -20.2], "PW6B95-D3(BJ)": [-25.8, -23.0, -21.2, -19.9], "PBE0-D3(BJ)": [-24.7, -22.2, -20.5, -19.3], "r²SCAN-D4": [-26.7, -23.8, -21.9, -20.5], "range": [2.0, 1.6, 1.4, 1.2]}, "ωB97M-V_log10_chance_per_collision": [-16.9, -14.1, -12.3, -11.0], "ωB97M-V_limited_at_300_°C_by": "a saddle", "ωB97M-V_tunnelling_factor_at_the_highest_saddle": [1.1, 1.1, 1.0, 1.0]}, "doubts": ["An open 5d shell has strong spin–orbit coupling, which is left out, and can move these energies by tens of kJ/mol.", "Some of these results are doubtful; see the notes after them."], "notes_on_the_results": {"doubts": ["The doublet saddle has a second imaginary mode, of 78i cm⁻¹, which is counted as real. A lower structure may lie near."]}, "run_times": ["search over shapes, conformers and spins, with the learned potential OrbMol-v2, 4 runs (2 to 9 atoms): 13 to 19 s each on 4 vCPUs (AMD EPYC, Intel Xeon).", "ωB97X-D3(BJ) relaxations and vibrations, and single points in four functionals, in PySCF (6 atoms): 6,955 s on 16 vCPUs (AMD EPYC).", "ωB97X-D3(BJ) relaxations and vibrations, and single points in four functionals, in PySCF, 2 runs (2 to 5 atoms): 10 to 24 s each on 4 vCPUs (AMD EPYC).", "ωB97X-D3(BJ) relaxations and vibrations, and single points in four functionals, in PySCF (9 atoms): 2,917 s on 8 vCPUs (AMD EPYC).", "search for a reaction's path, with the learned potential OrbMol-v2, 2 runs (11 atoms): 214 to 363 s each on 16 vCPUs (Intel Xeon).", "ωB97X-D3(BJ) saddle search and vibrations, and single points in four functionals, in PySCF (11 atoms): 13,742 s on 16 vCPUs (AMD EPYC).", "ωB97X-D3(BJ) relaxation of a complex, its vibrations, and single points in four functionals, in PySCF (11 atoms): 2,906 s on 16 vCPUs (AMD EPYC)."]}